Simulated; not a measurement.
{"property": "ideal tensile strength", "host": "ZnS", "host_structure": "zinc-blende", "load": "tension along [1 0 0]", "series": ["Ideal strengths of zinc-blende ZnS", "The ideal strength of zinc-blende crystals in tension along [1 0 0]"], "definition": "The crystal is stretched along [1 0 0], which is z, with its atoms and the other five stresses relaxed. The x axis is along [0 1 0]. The ideal strength is the first peak of the true stress against the engineering strain, along a path that keeps the cell's periodicity and the symmetry that the load leaves. It is an upper bound for a crystal with no defects, and real ones usually fail far below it.", "method": "r²SCAN, PBEsol and RPBE each relaxed the crystal and followed its own path, in VASP 6.6.1 (a patched build), in a cell of 2 atoms with 5,832 k-points and Gaussian smearing of 0.1 eV. All values are from plane waves to 600 eV and the PAW datasets Zn_GW and S_h. Stresses were corrected for the basis's Pulay stress. An optimiser of ours relaxed whatever the load's symmetry leaves free, until what was left should change the stress by about 1% or 0.02 GPa, though a point, even the peak, can be some 6% high where the crystal is about to give way. The highest point was then nudged, within that symmetry, and relaxed again more tightly. A fall of under 2% or 0.03 GPa isn't counted as a peak. The peak is the highest calculated point, so its strain can be off by half a step, and its stress can be about 2% low. HSE06 is a single point at r²SCAN's peak, on 125 k-points. Its stress is the slope of its energy along that path, with r²SCAN's change to the finer mesh added, so it only estimates its own peak. The runs had no spin, and at the highest stress a start from parallel moments found no lower state. r²SCAN's path was tested near its highest stress, and further back if it was unstable there. The test took the phonons by finite displacements (Phonopy), at the 16 wavevectors of a supercell of 32 atoms with 64 k-points, and long waves in every direction from the elastic constants under that stress. It misses instabilities at other wavevectors, and any that has healed by that strain. Wavevectors are in the conventional cell's reciprocal vectors. A long wave's stiffness isn't given where a phonon at Γ is imaginary. Gaps are those on the k-mesh. There is no spin–orbit coupling, zero-point motion or temperature.", "known_errors": "On the cases calculated so far, the main method missed its check against published measurements, most of them taken from abstracts or at second hand: the limit in tension should be at least the strength of the best whiskers, nanowires and sheets, and was 2.4 times that at the median of 31 axes. But it was over 10% below in 5, mostly fcc metals along [1 1 0], whose measurements are themselves doubtful. Over all, the order was right in 84% of the pairs whose measurements differ by over 30%. In a sample of cases, a finer k-mesh with less smearing moved most peaks by under 1%, but several metals' by up to 7%. Where a curve pauses, the mesh can also decide whether that pause counts as the first peak, and so change the value severalfold. Single points in a second code, our DFT code, on the same structures gave most peak stresses within 2%, and all over 1 GPa within 6%. Where PBEsol's peak was estimated in the same way as HSE06's, as a test, it missed that functional's own by 1% at the median, but by over 10% in a few cases.", "peak_stress_GPa": {"r2SCAN": 32.2, "PBEsol": 30.2, "RPBE": 25.0, "HSE06": 32.4}, "agreement": "The methods span 7.4 GPa, or 25% of their mean size.", "strain_at_the_peak_percent": {"r2SCAN": 50.0, "PBEsol": 47.5, "RPBE": 50.0}, "how_the_path_ends": {"r2SCAN, PBEsol and RPBE": "The stress passes through a smooth peak."}, "earlier_instability": "In r²SCAN the path becomes unstable at about 30.8% strain and 24.6 GPa, which is 76% of its highest stress, by a soft phonon at q = (0, 1, 0). Beyond that the crystal would leave this path. It may fail there, or turn into a less symmetric form that carries more, which wasn't followed.", "peak_stress_over_modulus_under_this_load_r2SCAN": 0.539, "unstrained_crystal": {"space_group": "F-43m (216)", "conventional_cell_to_which_the_indices_refer": {"r2SCAN": {"a_ang": 5.393}, "PBEsol": {"a_ang": 5.36}, "RPBE": {"a_ang": 5.513}}, "modulus_under_this_load_from_the_elastic_constants_r2SCAN_GPa": 60, "the_same_from_a_parabola_through_the_path's_first_three_points_r2SCAN_GPa": 60, "structure_r2SCAN": {"cell_ang": [[2.696, 2.696, 0.0], [0.0, 2.696, 2.696], [2.696, 0.0, 2.696]], "atoms_ang": ["Zn 0.000 0.000 0.000", "S 1.348 1.348 1.348"]}}, "path_r2SCAN": {"columns": ["strain_percent", "stress_GPa", "energy_meV_per_atom", "volume_change_percent", "strain_along_x_percent", "strain_along_y_percent", "the_Zn–S_bond_that_stretches_most_ang", "gap_eV"], "rows": ["0.0 | 0.01 | 0.0 | 0.0 | 0.0 | 0.0 | 2.335 | 2.69", "1.0 | 0.62 | 0.4 | 0.2 | -0.4 | -0.4 | 2.337 | 2.66", "2.5 | 1.57 | 2.5 | 0.6 | -0.9 | -0.9 | 2.34 | 2.61", "5.0 | 3.32 | 9.9 | 1.3 | -1.8 | -1.8 | 2.348 | 2.52", "7.5 | 5.19 | 22.5 | 2.0 | -2.6 | -2.6 | 2.356 | 2.42", "10.0 | 7.2 | 40.5 | 2.8 | -3.3 | -3.3 | 2.366 | 2.29", "12.5 | 9.29 | 64.1 | 3.7 | -4.0 | -4.0 | 2.377 | 2.15", "15.0 | 11.4 | 93.2 | 4.5 | -4.7 | -4.7 | 2.389 | 1.99", "17.5 | 13.6 | 128.1 | 5.6 | -5.2 | -5.2 | 2.403 | 1.8", "20.0 | 15.8 | 168.7 | 6.6 | -5.7 | -5.7 | 2.418 | 1.61", "22.5 | 18.0 | 214.7 | 7.8 | -6.2 | -6.2 | 2.435 | 1.39", "25.0 | 20.1 | 266.1 | 9.1 | -6.6 | -6.6 | 2.452 | 1.15", "27.5 | 22.1 | 322.7 | 10.5 | -6.9 | -6.9 | 2.471 | 0.9", "30.0 | 24.0 | 384.0 | 11.9 | -7.2 | -7.2 | 2.49 | 0.64", "32.5 | 25.7 | 449.7 | 13.6 | -7.4 | -7.4 | 2.511 | 0.37", "35.0 | 27.3 | 519.4 | 15.2 | -7.6 | -7.6 | 2.533 | 0.0", "37.5 | 28.7 | 592.7 | 17.0 | -7.8 | -7.8 | 2.555 | 0.0", "40.0 | 29.8 | 668.9 | 18.8 | -7.9 | -7.9 | 2.578 | 0.0", "42.5 | 30.7 | 747.5 | 20.5 | -8.0 | -8.0 | 2.601 | 0.0", "45.0 | 31.4 | 828.1 | 22.4 | -8.1 | -8.1 | 2.625 | 0.0", "47.5 | 31.9 | 910.1 | 24.1 | -8.3 | -8.3 | 2.648 | 0.0", "50.0 | 32.2 | 992.6 | 25.6 | -8.5 | -8.5 | 2.671 | 0.0", "52.5 | 32.1 | 1075.1 | 27.2 | -8.7 | -8.7 | 2.694 | 0.0", "55.0 | 31.8 | 1156.3 | 27.9 | -9.2 | -9.2 | 2.714 | 0.0", "57.5 | 31.0 | 1234.7 | 27.3 | -10.1 | -10.1 | 2.729 | 0.0"]}, "tests_of_stability_r2SCAN": {"columns": ["strain_percent", "lowest_phonon", "stiffness_of_the_softest_long_wave_GPa"], "rows": ["30.0 | 1.68 THz at q = (0, 1, 0) | 1.2", "32.5 | 2.54i THz at q = (0, 1, 0) | 0.5", "35.0 | 4.07i THz at q = (0, 1, 0) | -4.7", "37.5 | 5.17i THz at q = (0, 1, 0) | -11.0", "40.0 | 6.09i THz at q = (0, 1, 0) | –", "45.0 | 7.59i THz at q = (0, 1, 0) | –"]}, "path_PBEsol_strain_percent_and_stress_GPa": "0.0 0.0; 1.0 0.59; 2.5 1.54; 5.0 3.24; 7.5 5.07; 10.0 7.0; 12.5 9.03; 15.0 11.1; 17.5 13.3; 20.0 15.4; 22.5 17.5; 25.0 19.5; 27.5 21.4; 30.0 23.2; 32.5 24.9; 35.0 26.3; 37.5 27.6; 40.0 28.6; 42.5 29.4; 45.0 30.0; 47.5 30.2; 50.0 30.0; 52.5 29.0", "path_RPBE_strain_percent_and_stress_GPa": "0.0 -0.01; 1.0 0.55; 2.5 1.41; 5.0 2.94; 7.5 4.59; 10.0 6.31; 12.5 8.07; 15.0 9.86; 17.5 11.6; 20.0 13.4; 22.5 15.1; 25.0 16.8; 27.5 18.3; 30.0 19.7; 32.5 20.9; 35.0 22.0; 37.5 22.9; 40.0 23.7; 42.5 24.2; 45.0 24.6; 47.5 24.9; 50.0 25.0; 52.5 24.8; 55.0 24.6; 57.5 24.1", "at_the_highest_stress_r2SCAN": {"space_group": "I-4m2 (119)", "stresses_xx_yy_zz_yz_xz_xy_GPa_tension_positive": [0.0, 0.0, 32.2, 0.0, 0.0, 0.0], "bonds_in_the_cell_with_their_lengths_unstrained_and_here_ang": ["4 Zn–S: 2.34 to 2.67"], "structure": {"cell_ang": [[2.468, 2.468, 0.0], [0.0, 2.468, 4.045], [2.468, 0.0, 4.045]], "atoms_ang": ["Zn 0.000 0.000 0.000", "S 1.234 1.234 2.022"]}}, "gaps_there_on_HSE06's_mesh_eV": {"HSE06": 0.0, "r2SCAN": 0.0}, "run_times": ["r²SCAN relaxation of the crystal, in VASP (2 atoms): 142 s on 16 vCPUs (AMD EPYC).", "r²SCAN relaxations along the path, in VASP, 2 runs (2 atoms): 443 to 1,221 s each on 16 vCPUs (AMD EPYC, Intel Xeon).", "r²SCAN single point at the peak, and a trial of moments, in VASP (2 atoms): 168 s on 16 vCPUs (Intel Xeon).", "HSE06 single point at the peak, in VASP (2 atoms): 133 s on 32 vCPUs (Intel Xeon).", "r²SCAN single point at the peak, in VASP (2 atoms): 15 s on 16 vCPUs (AMD EPYC).", "r²SCAN phonons and stiffness of the unstrained crystal, in VASP (32 atoms): 3,180 s on 32 vCPUs (AMD EPYC).", "r²SCAN phonons and stiffness of the strained crystal, in VASP, 6 runs (32 atoms): 2,042 to 3,347 s each on 32 vCPUs (AMD EPYC, Intel Xeon).", "PBEsol relaxation of the crystal, in VASP (2 atoms): 24 s on 16 vCPUs (AMD EPYC).", "PBEsol relaxations along the path, in VASP (2 atoms): 371 s on 16 vCPUs (AMD EPYC).", "RPBE relaxation of the crystal, in VASP (2 atoms): 23 s on 16 vCPUs (AMD EPYC).", "RPBE relaxations along the path, in VASP (2 atoms): 533 s on 16 vCPUs (Intel Xeon)."]}